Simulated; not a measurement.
{"material": "P-3m1 HfS₂(0001) on R-3m Ba₂PCl(0001)", "family": "junctions of semiconductors and insulators", "design": {"substrate": "Ba2PCl", "film": "HfS2", "fit": 1}, "method": "One abrupt interface between two stoichiometric slabs in vacuum, at 0 K, with the film strained to the substrate. Indices are on the axes of each space group's standard setting. Each crystal was relaxed beforehand in r²SCAN+rVV10 in VASP. The learned potential PET-MAD ranked its faces and endings, and with D3 chose the arrangement, and but for magnetic metals and some other magnets set the film's thinning and inner displacements and each slab's far face, which DFT holds as they are. r²SCAN+rVV10 in our DFT code (PAW, 480 eV, dipole correction) relaxed up to 6 Å on each side of the interface, and the same atoms of each slab alone, for up to three pairs of endings. The values are those of the pair with the highest work of separation less the cost of its two cuts, which is the potential's less what the bare slabs gain in DFT. Band edges are those of the unstrained bulk crystals in HSE06, plus any spin–orbit shift from r²SCAN in VASP, lined up by the atoms' potentials in each slab's middle, and followed to the interface along any field there.", "check_against_measurements": {"summary": "The valence offsets were compared with published measurements on 103 pairs, whatever face was measured, and the conduction offsets on 40, many of them derived from measured gaps. They were 0.91 and 0.93 eV off (root mean square). Half of the valence offsets were within 0.38 eV, but 19 missed by over 1 eV, and the worst by 3.9 eV. Sorted afterwards, those with a face that is said to be made neutral by a partly filled plane, or with a warning of a field, did no better than predicting no change, and those with a gap of over 6 eV were about 1.2 eV off. The work and the dipole are unchecked. About a fifth of the library was added after this comparison: most of its magnets, ordered alloys and semimetals, every crystal of over 24 atoms, and those with Pr, Nd or a noble gas.", "properties": {"valence offset": {"bar": "missed, with a mean error in a change of 0.92 eV, against a bar of 0.35 and 1.76 for predicting no change", "least_change_taken_as_resolved": "0.95 eV"}, "conduction offset": {"bar": "missed, with a mean error in a change of 0.70 eV, against a bar of 0.35 and 1.42 for predicting no change", "least_change_taken_as_resolved": "0.95 eV"}}}, "known_limit": "Our DFT code often warns that a k-mesh, which is shifted off Γ, lacks the crystal's symmetry. For 107 bulk crystals with that warning, the HSE06 gaps were within 0.1 eV of VASP's. Its effect on the slabs is untested.", "warnings": ["Nothing tests how far the two crystals would react in time, or whether this interface could be grown. Other faces, endings or oxygen contents can give very different values."], "caution": "Some of these results are doubtful; see the notes after them.", "substrate": {"formula": "Ba2PCl", "space_group": "R-3m", "lattice_lengths_A": [4.645, 4.645, 22.327], "face": "(0001)", "cells_in_the_ending": 2, "outer_planes_before_relaxing": "Cl, Ba₂ at 2.0 Å", "on_the_relaxed_bare_face": "each element's outermost atom lies at a depth of 0.0 Å for Cl, 1.7 Å for Ba and 3.4 Å for P", "hse06_gap_eV": 1.82, "r2scan_rvv10_gap_without_spin_orbit_coupling_eV": 1.33, "spin_orbit_coupling_included": true, "bare_ionisation_energy_eV": 4.37, "bare_electron_affinity_eV": 2.55}, "film": {"formula": "HfS2", "space_group": "P-3m1", "lattice_lengths_A": [3.63, 3.63, 5.885], "face": "(0001)", "cells_in_the_ending": 1, "outer_planes_before_relaxing": "S, Hf at 1.4 Å, S at 2.9 Å", "on_the_relaxed_bare_face": "each element's outermost atom lies at a depth of 0.0 Å for S and 1.5 Å for Hf", "note": "The lattice lengths are the unstrained crystal's, and the bare levels the strained film's.", "hse06_gap_eV": 1.85, "r2scan_rvv10_gap_without_spin_orbit_coupling_eV": 1.33, "spin_orbit_coupling_included": true, "bare_ionisation_energy_eV": 6.68, "bare_electron_affinity_eV": 4.84}, "fit": "7 cells of HfS₂(0001) on 4 of Ba₂PCl(0001), with [41-50] along [11-20], in 74.7 Å² and 132 atoms; the film is strained by −3.3% and −3.3% in the plane and +3.3% along its normal", "values": {"valence_offset_eV": -0.86, "conduction_offset_eV": -0.83, "work_of_separation_J_per_m2": 0.23, "shortest_distance_across_A": 3.13, "interface_dipole_eV": 1.46, "alignment": "staggered (type II), with the lower conduction edge in HfS₂ and the higher valence edge in Ba₂PCl"}, "standard_errors": {}, "definitions": {"valence_offset_eV": "The film's valence edge less the substrate's.", "conduction_offset_eV": "The film's conduction edge less the substrate's.", "work_of_separation_J_per_m2": "The energy to part the interface into two relaxed slabs, with the film still strained.", "shortest_distance_across_A": "The shortest distance between an atom of the substrate and one of the film.", "interface_dipole_eV": "How far joining raises the film's levels against the substrate's, from where a common vacuum level puts them."}, "search": ["the learned potential PET-MAD, with D3's dispersion, relaxed 32 placings, and has a work of separation of 0.35 J/m² for this one", "Ba₂PCl(0001) is made neutral by a partly filled outer plane, and ends, before relaxing and in 2 cells of its face, in Cl, Ba₂ at 2.0 Å", "HfS₂ ends, before relaxing and in one cell of its face, in S, Hf at 1.4 Å, S at 2.9 Å"], "other_endings": [], "bonding": "shortest distance across 3.13 Å (S–Cl, the film's atom first); contacts within 1.17 times their covalent radii and 0.7 Å of both atoms' shortest: none", "structure": {"cell_A": [[-4.645, 8.045, 0.0], [-4.645, -8.045, 0.0], [0.0, 0.0, 60.48]], "symbols": "Cl Ba Ba P P Ba Ba Cl Cl Ba Ba P P Ba Ba Cl Cl Ba Ba P P Ba Ba Cl Cl Ba Ba P P Ba Ba Cl Cl Ba Ba P P Ba Ba Cl Cl Ba Ba P P Ba Ba Cl S Hf S S Hf S S Hf S S Hf S S Hf S S Hf S S Hf S S Hf S S Hf S S Hf S S Hf S S Hf S S Hf S S Hf S S Hf S S Hf S S Hf S S Hf S S Hf S S Hf S S Hf S S Hf S S Hf S S Hf S S Hf S S Hf S S Hf S S Hf S", "substrate_atoms": 48, "positions_from_the_learned_potential_A": [[-4.58, -2.72, 7.68], [-4.53, -0.07, 9.39], [-0.1, 0.06, 9.54], [-6.98, -1.34, 11.11], [-2.32, -1.35, 11.22], [-6.92, 1.31, 12.82], [-4.69, -2.66, 12.85], [-2.32, -4.02, 14.92], [-4.64, 0.0, 14.92], [-2.32, -1.34, 16.96], [-4.64, 2.68, 16.96], [-4.64, -2.68, 18.64], [-6.97, 1.34, 18.64], [-4.64, 0.0, 20.33], [-9.29, 0.0, 20.33], [-6.97, -1.34, 22.36], [-2.32, -1.34, 22.36], [-6.98, 1.35, 24.6], [-2.33, 1.34, 24.5], [-2.4, -3.99, 26.22], [-4.6, -0.01, 26.12], [-2.33, -1.33, 27.97], [-6.96, -1.36, 27.9], [-6.95, 1.27, 29.19], [-2.25, 1.3, 7.68], [-6.85, -4.09, 9.39], [-2.43, -3.96, 9.54], [-4.66, 2.68, 11.11], [-4.64, -5.37, 11.22], [-4.6, 5.33, 12.82], [-2.37, 1.36, 12.85], [-4.64, -8.04, 14.92], [-6.97, -4.02, 14.92], [-4.64, -5.36, 16.96], [-6.97, -1.34, 16.96], [-2.32, 1.34, 18.64], [-4.64, 5.36, 18.64], [-6.97, -4.02, 20.33], [-6.97, 4.02, 20.33], [-4.64, 2.68, 22.36], [-4.64, -5.36, 22.36], [-4.65, 5.35, 24.61], [-4.66, -2.69, 24.52], [-0.06, 0.03, 26.18], [-6.92, -4.08, 26.14], [-4.64, -5.4, 28.01], [-4.68, 2.7, 27.95], [-4.65, 5.42, 29.16], [-7.03, 0.81, 52.8], [-4.37, -6.85, 51.31], [-7.7, 2.72, 49.82], [-7.04, 0.81, 46.82], [-4.39, -6.85, 45.32], [-7.7, 2.72, 43.83], [-7.04, 0.81, 40.74], [-4.39, -6.85, 39.24], [-7.7, 2.72, 37.75], [-7.04, 0.78, 34.77], [-4.37, -6.86, 33.28], [-7.69, 2.74, 31.82], [-4.38, -1.49, 52.8], [-6.36, -1.11, 51.31], [-5.04, 0.43, 49.82], [-4.39, -1.49, 46.82], [-6.38, -1.11, 45.32], [-5.05, 0.42, 43.83], [-4.39, -1.49, 40.74], [-6.38, -1.11, 39.24], [-5.05, 0.42, 37.75], [-4.38, -1.48, 34.75], [-6.36, -1.11, 33.25], [-5.03, 0.43, 31.77], [-3.72, 1.96, 52.8], [-5.7, 2.34, 51.31], [-4.38, 3.87, 49.82], [-3.72, 1.96, 46.82], [-5.71, 2.34, 45.32], [-4.39, 3.87, 43.83], [-3.72, 1.96, 40.74], [-5.71, 2.34, 39.24], [-4.39, 3.87, 37.75], [-3.69, 1.94, 34.76], [-5.71, 2.33, 33.33], [-4.39, 3.83, 31.81], [-6.37, 4.26, 52.8], [-3.71, -3.41, 51.31], [-2.39, -1.87, 49.82], [-6.38, 4.26, 46.82], [-3.72, -3.4, 45.32], [-2.4, -1.87, 43.83], [-6.38, 4.26, 40.74], [-3.72, -3.4, 39.24], [-2.4, -1.87, 37.75], [-6.37, 4.27, 34.76], [-3.72, -3.4, 33.3], [-2.4, -1.88, 31.74], [-1.06, -0.34, 52.8], [-3.05, 0.04, 51.31], [-1.73, 1.58, 49.82], [-1.07, -0.34, 46.82], [-3.06, 0.04, 45.32], [-1.73, 1.57, 43.83], [-1.07, -0.34, 40.74], [-3.06, 0.04, 39.24], [-1.73, 1.57, 37.75], [-1.06, -0.35, 34.74], [-3.05, 0.04, 33.27], [-1.71, 1.57, 31.72], [-5.04, -4.94, 52.8], [-2.38, 3.49, 51.31], [-5.71, -3.02, 49.82], [-5.05, -4.94, 46.82], [-2.39, 3.49, 45.32], [-5.71, -3.02, 43.83], [-5.05, -4.94, 40.74], [-2.39, 3.49, 39.24], [-5.71, -3.02, 37.75], [-5.05, -4.94, 34.76], [-2.38, 3.48, 33.26], [-5.7, -3.03, 31.72], [-7.7, -2.64, 52.8], [-5.04, 5.79, 51.31], [-8.36, -0.72, 49.82], [-7.7, -2.64, 46.82], [-5.05, 5.79, 45.32], [-8.37, -0.72, 43.83], [-7.7, -2.64, 40.74], [-5.05, 5.79, 39.24], [-8.37, -0.72, 37.75], [-7.69, -2.65, 34.73], [-5.03, 5.78, 33.26], [-8.36, -0.72, 31.77]], "relaxed_positions_A": [[-4.58, -2.72, 7.68], [-4.53, -0.07, 9.39], [-0.1, 0.06, 9.54], [-6.98, -1.34, 11.11], [-2.32, -1.35, 11.22], [-6.92, 1.31, 12.82], [-4.69, -2.66, 12.85], [-2.32, -4.02, 14.92], [-4.64, 0.0, 14.92], [-2.32, -1.34, 16.96], [-4.64, 2.68, 16.96], [-4.64, -2.68, 18.64], [-6.97, 1.34, 18.64], [-4.64, 0.0, 20.33], [-9.29, 0.0, 20.33], [-6.97, -1.34, 22.36], [-2.32, -1.34, 22.36], [-6.97, 1.35, 24.44], [-2.33, 1.34, 24.39], [-2.37, -4.0, 26.11], [-4.61, -0.01, 26.05], [-2.31, -1.34, 27.83], [-6.99, -1.35, 27.82], [-6.95, 1.27, 29.18], [-2.25, 1.3, 7.68], [-6.85, -4.09, 9.39], [-2.43, -3.96, 9.54], [-4.66, 2.68, 11.11], [-4.64, -5.37, 11.22], [-4.6, 5.33, 12.82], [-2.37, 1.36, 12.85], [-4.64, -8.04, 14.92], [-6.97, -4.02, 14.92], [-4.64, -5.36, 16.96], [-6.97, -1.34, 16.96], [-2.32, 1.34, 18.64], [-4.64, 5.36, 18.64], [-6.97, -4.02, 20.33], [-6.97, 4.02, 20.33], [-4.64, 2.68, 22.36], [-4.64, -5.36, 22.36], [-4.65, 5.36, 24.45], [-4.65, -2.68, 24.4], [-0.04, 0.02, 26.08], [-6.93, -4.07, 26.07], [-4.61, -5.41, 27.85], [-4.69, 2.71, 27.86], [-4.66, 5.42, 29.16], [-7.02, 0.79, 52.83], [-4.36, -6.87, 51.33], [-7.68, 2.71, 49.85], [-7.02, 0.79, 46.84], [-4.37, -6.87, 45.35], [-7.69, 2.7, 43.85], [-7.02, 0.79, 40.76], [-4.37, -6.87, 39.27], [-7.69, 2.7, 37.77], [-7.03, 0.78, 34.8], [-4.37, -6.85, 33.31], [-7.69, 2.74, 31.85], [-4.36, -1.51, 52.83], [-6.35, -1.13, 51.33], [-5.03, 0.41, 49.85], [-4.37, -1.51, 46.84], [-6.36, -1.12, 45.35], [-5.03, 0.41, 43.85], [-4.37, -1.51, 40.76], [-6.36, -1.12, 39.27], [-5.03, 0.41, 37.77], [-4.38, -1.49, 34.79], [-6.36, -1.1, 33.29], [-5.03, 0.44, 31.81], [-3.7, 1.94, 52.83], [-5.68, 2.32, 51.33], [-4.36, 3.85, 49.85], [-3.71, 1.94, 46.84], [-5.69, 2.32, 45.35], [-4.37, 3.85, 43.85], [-3.71, 1.94, 40.76], [-5.69, 2.32, 39.27], [-4.37, 3.85, 37.77], [-3.68, 1.94, 34.8], [-5.7, 2.34, 33.36], [-4.38, 3.84, 31.84], [-6.35, 4.24, 52.83], [-3.69, -3.43, 51.33], [-2.37, -1.89, 49.85], [-6.36, 4.24, 46.84], [-3.7, -3.42, 45.35], [-2.38, -1.89, 43.85], [-6.36, 4.24, 40.76], [-3.7, -3.42, 39.27], [-2.38, -1.89, 37.77], [-6.36, 4.27, 34.81], [-3.71, -3.41, 33.33], [-2.39, -1.88, 31.79], [-1.04, -0.36, 52.83], [-3.03, 0.02, 51.33], [-1.71, 1.56, 49.85], [-1.05, -0.36, 46.84], [-3.04, 0.02, 45.35], [-1.71, 1.55, 43.85], [-1.05, -0.36, 40.76], [-3.04, 0.02, 39.27], [-1.71, 1.55, 37.77], [-1.06, -0.35, 34.79], [-3.05, 0.04, 33.3], [-1.71, 1.57, 31.77], [-5.02, -4.96, 52.83], [-2.37, 3.47, 51.33], [-5.69, -3.04, 49.85], [-5.03, -4.96, 46.84], [-2.38, 3.47, 45.35], [-5.7, -3.04, 43.85], [-5.03, -4.96, 40.76], [-2.38, 3.47, 39.27], [-5.7, -3.04, 37.77], [-5.05, -4.94, 34.8], [-2.38, 3.48, 33.3], [-5.7, -3.02, 31.77], [-7.68, -2.66, 52.83], [-5.02, 5.77, 51.33], [-8.34, -0.74, 49.85], [-7.69, -2.66, 46.84], [-5.03, 5.77, 45.35], [-8.35, -0.74, 43.85], [-7.69, -2.66, 40.76], [-5.03, 5.77, 39.27], [-8.35, -0.74, 37.77], [-7.68, -2.65, 34.78], [-5.03, 5.78, 33.3], [-8.36, -0.71, 31.81]], "largest_force_eV_per_A": 0.017}, "notes_on_the_results": {"warnings": ["Ba₂PCl's bare levels, and so the dipole, are those of its partly filled plane, and may be far from a real surface's. So may the line-up, where the crystals hardly bond.", "In the slab of HfS₂, the elements' potentials have shifted from the bulk's by amounts that differ by 0.33 eV, and their mean places its edges.", "The joined cell has next to no gap in r²SCAN, so the offsets depend on how the states there are filled."]}, "run_times": ["structure search with the learned potential PET-MAD and D3 (132 atoms): 128 s on 16 vCPUs (Intel Xeon).", "r²SCAN+rVV10 potentials and edges of a bulk crystal in our DFT code, 2 runs (3 to 4 atoms): 5 to 6 s each on 16 vCPUs (AMD EPYC).", "HSE06 band edges of a bulk crystal in our DFT code, 2 runs (3 to 4 atoms): 8 to 13 s each on 16 vCPUs (AMD EPYC, Intel Xeon).", "r²SCAN+rVV10 relaxation of a slab in our DFT code, 3 runs (48 to 132 atoms): 45 to 380 s each on 16 vCPUs (AMD EPYC, Intel Xeon).", "r²SCAN+rVV10 single point of a slab in our DFT code, 3 runs (48 to 132 atoms): 53 to 636 s each on 16 vCPUs (AMD EPYC, Intel Xeon)."]}